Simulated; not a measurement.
{"material": "Pnma Nb₂C(100) on I-4 BAsO₄(100)", "family": "metals on semiconductors and insulators", "design": {"substrate": "BAsO4", "film": "Nb2C", "fit": 1}, "method": "One abrupt interface between two stoichiometric slabs in vacuum, at 0 K, with the film strained to the substrate. Indices are on the axes of each space group's standard setting. Each crystal was relaxed beforehand in r²SCAN+rVV10 in VASP. The learned potential PET-MAD ranked its faces and endings, and with D3 chose the arrangement, and but for magnetic metals and some other magnets set the film's thinning and inner displacements and each slab's far face, which DFT holds as they are. r²SCAN+rVV10 in our DFT code (PAW, 480 eV, dipole correction) relaxed up to 6 Å on each side of the interface, and the same atoms of each slab alone, for up to three pairs of endings. The values are those of the pair with the highest work of separation less the cost of its two cuts, which is the potential's less what the bare slabs gain in DFT. Band edges are those of the unstrained bulk crystals in HSE06, plus any spin–orbit shift from r²SCAN in VASP, lined up by the atoms' potentials in each slab's middle, and followed to the interface along any field there.", "check_against_measurements": {"summary": "The barriers were compared with published measurements on 249 pairs, whatever face was measured and with a pair's two barriers related by its measured gap, and were 0.45 eV off for electrons and 0.53 for holes (root mean square), with the largest misses on wide gaps. Their differences between two substrates under one metal beat predicting none, though for electrons only narrowly without the gaps of over 5 eV, but those between two metals on one substrate didn't: they were 0.44 eV off against 0.38, though 70% of those measured at 0.2 eV or more had the right sign. The works were compared with those of 62 pairs, mostly from liquid drops on ceramics or glass and then raised by 28% (the median by which the solid metals' calculated surface energies exceed their liquids' measured surface tensions), and were 0.76 J/m² too high on average, most of all on nitrides, SiC and diamond, and their differences were worse than predicting none (1.04 against 0.54 J/m²). The dipole is unchecked. Where two metals' barriers were calculated to differ by 0.65 eV or more, the measured difference was typically a third of that, so a ranking of metals is the calculation's, and may not hold in real contacts. The 25 electron barriers that were calculated at 0.6 eV or less, with 1.5 eV or more for holes, were 0.5 eV too low on average. About a fifth of the library was added after this comparison: most of its magnets, ordered alloys and semimetals, every crystal of over 24 atoms, and those with Pr, Nd or a noble gas. Eleven electron barriers with those metals, seven of them Cr's, were then 0.77 eV off, or 0.43 without Cr on BN, which was 2.2 eV too low. Three more were stopped unfinished.", "properties": {"electron barrier": {"bar": "missed, with an error in a change of substrate of 0.63 eV, against a bar of 0.40 and 1.31 for predicting no change", "least_change_taken_as_resolved": "0.65 eV"}, "hole barrier": {"bar": "missed, with an error in a change of substrate of 0.80 eV, against a bar of 0.40 and 1.71 for predicting no change", "least_change_taken_as_resolved": "0.8 eV"}}, "failed": {"a barrier's change between two metals on one substrate": "an error of 0.44 eV, against a bar of 0.40 and 0.38 for predicting no change", "work of separation": "an error in a change of 1.04 J/m², against a bar of 0.45 and 0.54 for predicting no change"}}, "known_limit": "Against measurements of liquid metals on crystals with a gap, this method's works of separation did worse than predicting no change. They are those of ideal, clean faces, and can be many times the measured ones, above all on diamond, SiC and nitrides. Our DFT code often warns that a k-mesh, which is shifted off Γ, lacks the crystal's symmetry. For 107 bulk crystals with that warning, the HSE06 gaps were within 0.1 eV of VASP's. Its effect on the slabs is untested.", "warnings": ["Nothing tests how far the two crystals would react in time, or whether this interface could be grown. Other faces, endings or oxygen contents can give very different values."], "caution": "Some of these results are doubtful; see the notes after them.", "substrate": {"formula": "BAsO4", "space_group": "I-4", "lattice_lengths_A": [4.447, 4.447, 6.805], "face": "(100)", "cells_in_the_ending": 1, "outer_planes_before_relaxing": "O, O at 0.5 Å, BAs at 1.2 Å, O₂ at 2.1 Å (the cut goes through a plane of O₃, and leaves it partly filled, with O)", "on_the_relaxed_bare_face": "each element's outermost atom lies at a depth of 0.0 Å for O, 1.1 Å for As and 1.6 Å for B", "hse06_gap_eV": 6.74, "r2scan_rvv10_gap_without_spin_orbit_coupling_eV": 5.36, "spin_orbit_coupling_included": true, "bare_ionisation_energy_eV": 11.2, "bare_electron_affinity_eV": 4.46}, "film": {"formula": "Nb2C", "space_group": "Pnma", "lattice_lengths_A": [10.951, 3.088, 4.964], "face": "(100)", "cells_in_the_ending": 1, "outer_planes_before_relaxing": "Nb, C at 0.9 Å, Nb at 1.7 Å, Nb at 2.7 Å", "on_the_relaxed_bare_face": "each element's outermost atom lies at a depth of 0.0 Å for Nb and 0.6 Å for C", "note": "The lattice lengths are the unstrained crystal's, and the bare levels the strained film's.", "bare_work_function_eV": 3.27}, "fit": "6 cells of Nb₂C(100) on 3 of BAsO₄(100), with [02-1] along [011], in 90.8 Å² and 270 atoms; the film is strained by +3.6% and −4.7% in the plane and +0.6% along its normal", "values": {"electron_barrier_eV": 1.69, "hole_barrier_eV": 5.06, "work_of_separation_J_per_m2": 3.45, "shortest_distance_across_A": 1.95, "interface_dipole_eV": -2.87}, "standard_errors": {}, "definitions": {"electron_barrier_eV": "The substrate's conduction edge less the Fermi level.", "hole_barrier_eV": "The Fermi level less the substrate's valence edge.", "work_of_separation_J_per_m2": "The energy to part the interface into two relaxed slabs, with the film still strained.", "shortest_distance_across_A": "The shortest distance between an atom of the substrate and one of the film.", "interface_dipole_eV": "How far joining raises the film's levels against the substrate's, from where a common vacuum level puts them."}, "search": ["the learned potential PET-MAD, with D3's dispersion, relaxed 32 placings of 2 pairs of endings, and has a work of separation of 3.39 J/m² for this one", "BAsO₄ ends, before relaxing and in one cell of its face, in O, O at 0.5 Å, BAs at 1.2 Å, O₂ at 2.1 Å (the cut goes through a plane of O₃, and leaves it partly filled, with O)", "Nb₂C ends, before relaxing and in one cell of its face, in Nb, C at 0.9 Å, Nb at 1.7 Å, Nb at 2.7 Å"], "other_endings": ["in the same DFT with Nb₂C ending in another arrangement of the same planes, which ranks 0.24 J/m² behind: electron barrier 1.97 eV, hole barrier 4.78 eV, dipole −3.08 eV and work of separation 3.07 J/m², with a bare work function of 3.34 eV for Nb₂C and Nb–O nearest across (its joined cell's furthest atom, of O, moved 2.43 Å; less sure, for a rearranged joined cell and the start of a reaction or of mixing)"], "bonding": "shortest distance across 1.95 Å (Nb–O, the film's atom first); contacts within 1.17 times their covalent radii and 0.7 Å of both atoms' shortest: Nb–O 12.1 per nm² at 1.95–2.23 Å", "structure": {"cell_A": [[4.447, 6.805, 0.0], [-8.894, 6.805, 0.0], [0.0, 0.0, 50.4]], "symbols": "O O B As O O O O B As O O O O B As O O O O B As O O O O B As O O O O B As O O O O B As O O O O B As O O O O B As O O O O B As O O O O B As O O O O B As O O O O B As O O O O B As O O O O B As O O O O B As O O O O B As O O O O B As O O O O B As O O O O B As O O O O B As O O O O B As O O O O B As O O O O B As O O O O B As O O O O B As O O O O B As O O Nb C Nb Nb C Nb Nb C Nb Nb C Nb Nb C Nb Nb C Nb Nb C Nb Nb C Nb Nb C Nb Nb C Nb Nb C Nb Nb C Nb Nb C Nb Nb C Nb Nb C Nb Nb C Nb Nb C Nb Nb C Nb Nb C Nb Nb C Nb Nb C Nb Nb C Nb Nb C Nb Nb C Nb Nb C Nb Nb C Nb Nb C Nb Nb C Nb Nb C Nb Nb C Nb Nb C Nb Nb C Nb Nb C Nb Nb C Nb Nb C Nb Nb C Nb", "substrate_atoms": 162, "positions_from_the_learned_potential_A": [[-1.49, 10.86, 6.83], [-3.52, 12.74, 7.52], [-4.31, 6.54, 8.47], [-2.17, 11.75, 7.97], [-5.6, 6.2, 8.71], [-3.75, 7.59, 9.17], [-2.9, 11.06, 9.37], [-1.25, 9.41, 9.65], [-2.23, 10.25, 10.35], [-4.48, 8.53, 10.4], [-3.24, 9.44, 11.08], [-1.5, 11.01, 11.38], [-0.73, 7.6, 11.62], [-3.45, 12.81, 11.88], [-4.45, 6.8, 12.61], [-6.67, 5.1, 12.61], [-5.44, 6.01, 13.35], [-3.71, 7.6, 13.6], [-2.96, 11.01, 13.84], [-1.23, 9.41, 14.1], [-2.22, 10.21, 14.84], [-4.45, 8.51, 14.84], [-3.22, 9.41, 15.57], [-1.49, 11.01, 15.83], [-0.73, 7.6, 16.07], [-3.46, 12.81, 16.32], [-4.45, 6.8, 17.06], [-2.22, 11.91, 17.06], [-5.44, 6.01, 17.79], [-3.71, 7.6, 18.05], [-2.96, 11.01, 18.29], [-1.23, 9.41, 18.55], [-2.22, 10.21, 19.28], [-4.45, 8.51, 19.28], [-3.22, 9.41, 20.02], [-1.49, 11.01, 20.27], [-0.73, 7.6, 20.51], [-3.46, 12.81, 20.77], [-4.44, 6.81, 21.47], [-6.64, 5.13, 21.48], [-5.43, 6.05, 22.24], [-3.67, 7.68, 22.41], [-2.87, 11.06, 22.78], [-1.19, 9.41, 23.13], [-2.17, 10.27, 23.8], [-4.43, 8.66, 23.52], [-3.24, 9.44, 24.43], [-1.55, 11.06, 24.89], [-0.71, 7.39, 24.91], [-7.8, 6.18, 25.12], [-4.63, 6.84, 25.5], [-2.47, 11.81, 26.16], [-5.27, 6.47, 26.67], [-0.49, 9.13, 27.28], [-5.94, 10.86, 6.83], [0.92, 5.93, 7.52], [-4.31, 13.34, 8.47], [2.28, 4.95, 7.97], [3.29, 6.2, 8.71], [-8.19, 7.59, 9.17], [1.55, 4.26, 9.37], [-5.69, 9.41, 9.65], [2.21, 3.44, 10.35], [-0.03, 1.73, 10.4], [1.21, 2.64, 11.08], [-5.95, 11.01, 11.38], [-5.18, 7.6, 11.62], [0.99, 6.01, 11.88], [0.0, 0.0, 12.61], [2.22, 5.1, 12.61], [3.46, 6.01, 13.35], [-8.16, 7.6, 13.6], [1.49, 4.2, 13.84], [-5.68, 9.41, 14.1], [2.22, 3.4, 14.84], [0.0, 1.7, 14.84], [1.23, 2.6, 15.57], [-5.94, 11.01, 15.83], [-5.18, 7.6, 16.07], [0.99, 6.01, 16.32], [0.0, 0.0, 17.06], [2.22, 5.1, 17.06], [3.46, 6.01, 17.79], [-8.16, 7.6, 18.05], [1.49, 4.2, 18.29], [-5.68, 9.41, 18.55], [2.22, 3.4, 19.28], [0.0, 1.7, 19.28], [1.23, 2.6, 20.02], [-5.94, 11.01, 20.27], [-5.18, 7.6, 20.51], [0.99, 6.01, 20.77], [-8.88, 6.81, 21.47], [2.23, 5.11, 21.52], [3.48, 6.03, 22.22], [-8.14, 7.65, 22.45], [1.58, 4.38, 22.92], [-5.67, 9.61, 22.92], [2.27, 3.5, 23.87], [0.02, 1.79, 23.63], [1.23, 2.6, 24.45], [-5.97, 10.88, 25.01], [-5.28, 7.79, 24.74], [1.03, 6.68, 26.41], [4.34, 6.68, 25.58], [-5.21, 10.22, 26.5], [3.86, 6.33, 26.8], [2.58, 4.21, 27.81], [-1.49, 4.06, 6.83], [-3.52, 5.93, 7.52], [0.14, 6.54, 8.47], [-2.17, 4.95, 7.97], [-1.15, 6.2, 8.71], [0.7, 7.59, 9.17], [-2.9, 4.26, 9.37], [-1.25, 2.6, 9.65], [-2.23, 3.44, 10.35], [-0.03, 8.53, 10.4], [-3.24, 2.64, 11.08], [-1.5, 4.21, 11.38], [-0.73, 0.8, 11.62], [-3.45, 6.01, 11.88], [0.0, 6.8, 12.61], [-2.22, 5.1, 12.61], [-0.99, 6.01, 13.35], [0.73, 7.6, 13.6], [-2.96, 4.2, 13.84], [-1.23, 2.6, 14.1], [-2.22, 3.4, 14.84], [-0.0, 8.51, 14.84], [-3.22, 2.6, 15.57], [-1.49, 4.2, 15.83], [-0.73, 0.8, 16.07], [-3.46, 6.01, 16.32], [0.0, 6.8, 17.06], [-2.22, 5.1, 17.06], [-0.99, 6.01, 17.79], [0.73, 7.6, 18.05], [-2.96, 4.2, 18.29], [-1.23, 2.6, 18.55], [-2.22, 3.4, 19.28], [0.0, 8.51, 19.28], [-3.22, 2.6, 20.02], [-1.49, 4.2, 20.27], [-0.73, 0.8, 20.51], [-3.46, 6.01, 20.77], [-0.03, 6.77, 21.48], [-2.26, 5.07, 21.48], [-1.04, 5.97, 22.21], [0.69, 7.58, 22.5], [-3.05, 4.13, 22.66], [-1.24, 2.67, 22.96], [-2.28, 3.43, 23.67], [0.02, 8.44, 23.77], [-3.22, 2.58, 24.47], [-1.66, 4.35, 24.6], [-0.76, 0.84, 24.84], [-3.42, 6.41, 25.05], [-0.24, 6.63, 25.97], [-2.69, 4.96, 25.84], [-1.17, 5.79, 26.6], [-1.76, 3.07, 27.59], [1.21, 2.86, 43.57], [-5.76, 9.1, 42.98], [0.63, 5.15, 42.07], [-6.12, 10.21, 41.0], [0.24, 6.18, 40.18], [2.14, 5.6, 39.32], [1.4, 2.77, 38.29], [2.46, 4.49, 37.42], [0.56, 5.08, 36.56], [-6.03, 10.22, 35.55], [0.96, 4.01, 34.69], [2.02, 5.73, 33.81], [1.3, 2.9, 32.77], [-5.72, 9.12, 31.87], [0.66, 5.1, 31.05], [-6.14, 10.19, 29.82], [0.23, 6.33, 29.2], [1.99, 6.12, 28.02], [-1.76, 1.73, 43.57], [0.17, 1.16, 42.98], [-2.34, 4.02, 42.07], [-0.19, 2.27, 41.0], [-2.73, 5.05, 40.18], [-0.82, 4.46, 39.32], [-1.57, 1.63, 38.29], [-0.5, 3.35, 37.42], [-2.41, 3.94, 36.56], [-0.1, 2.28, 35.55], [-2.01, 2.88, 34.69], [-0.94, 4.59, 33.81], [-1.66, 1.76, 32.81], [0.23, 1.17, 31.91], [-2.29, 3.97, 31.12], [-0.17, 2.22, 30.07], [-2.7, 5.13, 29.2], [-0.87, 4.6, 28.46], [-4.72, 10.8, 43.57], [-2.79, 10.24, 42.98], [3.59, 6.29, 42.07], [-3.16, 11.34, 41.0], [3.2, 7.32, 40.18], [-8.24, 6.73, 39.32], [-4.53, 10.71, 38.29], [-3.47, 12.43, 37.42], [3.52, 6.21, 36.56], [-3.07, 11.36, 35.55], [-4.97, 11.95, 34.69], [-8.36, 6.86, 33.81], [-4.67, 10.82, 32.77], [-2.77, 10.24, 31.91], [3.61, 6.23, 31.1], [-3.15, 11.28, 30.04], [3.16, 7.39, 29.26], [-8.35, 6.79, 28.47], [-3.24, 6.27, 43.57], [-1.31, 5.7, 42.98], [-3.82, 8.55, 42.07], [-1.68, 6.8, 41.0], [-4.21, 9.58, 40.18], [-2.31, 9.0, 39.32], [-3.05, 6.17, 38.29], [-1.98, 7.89, 37.42], [-3.89, 8.48, 36.56], [-1.58, 6.82, 35.55], [-3.49, 7.41, 34.69], [-2.43, 9.13, 33.81], [-3.17, 6.3, 32.8], [-1.25, 5.71, 31.94], [-3.83, 8.52, 31.05], [-1.67, 6.8, 30.13], [-4.14, 9.56, 29.08], [-2.02, 9.1, 28.45], [-6.21, 5.13, 43.57], [-4.27, 4.56, 42.98], [-6.78, 7.42, 42.07], [-4.64, 5.67, 41.0], [-7.17, 8.45, 40.18], [-5.27, 7.86, 39.32], [-6.01, 5.04, 38.29], [-4.95, 6.76, 37.42], [-6.86, 7.34, 36.56], [-4.55, 5.69, 35.55], [-6.46, 6.28, 34.69], [-5.39, 8.0, 33.81], [-6.14, 5.16, 32.79], [-4.23, 4.58, 31.93], [-6.75, 7.38, 31.07], [-4.6, 5.61, 30.07], [-7.15, 8.41, 29.07], [-5.24, 7.85, 28.33], [-0.28, 7.4, 43.57], [1.66, 6.83, 42.98], [-0.85, 9.69, 42.07], [1.29, 7.94, 41.0], [-1.24, 10.72, 40.18], [-3.79, 3.33, 39.32], [-0.08, 7.3, 38.29], [0.98, 9.02, 37.42], [-0.93, 9.61, 36.56], [1.38, 7.96, 35.55], [-0.53, 8.55, 34.69], [-3.91, 3.46, 33.81], [-0.19, 7.42, 32.82], [1.71, 6.83, 31.95], [-0.83, 9.64, 31.12], [1.3, 7.92, 30.16], [-1.2, 10.79, 29.25], [-3.6, 3.31, 28.36]], "relaxed_positions_A": [[-1.49, 10.86, 6.83], [-3.52, 12.74, 7.52], [-4.31, 6.54, 8.47], [-2.17, 11.75, 7.97], [-5.6, 6.2, 8.71], [-3.75, 7.59, 9.17], [-2.9, 11.06, 9.37], [-1.25, 9.41, 9.65], [-2.23, 10.25, 10.35], [-4.48, 8.53, 10.4], [-3.24, 9.44, 11.08], [-1.5, 11.01, 11.38], [-0.73, 7.6, 11.62], [-3.45, 12.81, 11.88], [-4.45, 6.8, 12.61], [-6.67, 5.1, 12.61], [-5.44, 6.01, 13.35], [-3.71, 7.6, 13.6], [-2.96, 11.01, 13.84], [-1.23, 9.41, 14.1], [-2.22, 10.21, 14.84], [-4.45, 8.51, 14.84], [-3.22, 9.41, 15.57], [-1.49, 11.01, 15.83], [-0.73, 7.6, 16.07], [-3.46, 12.81, 16.32], [-4.45, 6.8, 17.06], [-2.22, 11.91, 17.06], [-5.44, 6.01, 17.79], [-3.71, 7.6, 18.05], [-2.96, 11.01, 18.29], [-1.23, 9.41, 18.55], [-2.22, 10.21, 19.28], [-4.45, 8.51, 19.28], [-3.22, 9.41, 20.02], [-1.49, 11.01, 20.27], [-0.73, 7.6, 20.51], [-3.46, 12.81, 20.77], [-4.45, 6.79, 21.47], [-6.68, 5.08, 21.52], [-5.44, 6.0, 22.22], [-3.72, 7.63, 22.42], [-2.93, 11.01, 22.78], [-1.21, 9.47, 23.23], [-2.29, 10.24, 23.9], [-4.53, 8.51, 23.58], [-3.34, 9.33, 24.45], [-1.84, 11.0, 25.04], [-0.66, 7.43, 24.93], [-8.11, 6.06, 24.95], [-4.42, 6.8, 25.6], [-3.0, 11.7, 26.19], [-4.66, 6.72, 26.91], [-0.28, 9.21, 27.27], [-5.94, 10.86, 6.83], [0.92, 5.93, 7.52], [-4.31, 13.34, 8.47], [2.28, 4.95, 7.97], [3.29, 6.2, 8.71], [-8.19, 7.59, 9.17], [1.55, 4.26, 9.37], [-5.69, 9.41, 9.65], [2.21, 3.44, 10.35], [-0.03, 1.73, 10.4], [1.21, 2.64, 11.08], [-5.95, 11.01, 11.38], [-5.18, 7.6, 11.62], [0.99, 6.01, 11.88], [0.0, 0.0, 12.61], [2.22, 5.1, 12.61], [3.46, 6.01, 13.35], [-8.16, 7.6, 13.6], [1.49, 4.2, 13.84], [-5.68, 9.41, 14.1], [2.22, 3.4, 14.84], [0.0, 1.7, 14.84], [1.23, 2.6, 15.57], [-5.94, 11.01, 15.83], [-5.18, 7.6, 16.07], [0.99, 6.01, 16.32], [0.0, 0.0, 17.06], [2.22, 5.1, 17.06], [3.46, 6.01, 17.79], [-8.16, 7.6, 18.05], [1.49, 4.2, 18.29], [-5.68, 9.41, 18.55], [2.22, 3.4, 19.28], [0.0, 1.7, 19.28], [1.23, 2.6, 20.02], [-5.94, 11.01, 20.27], [-5.18, 7.6, 20.51], [0.99, 6.01, 20.77], [-8.89, 6.81, 21.49], [2.23, 5.11, 21.52], [3.47, 6.02, 22.22], [-8.15, 7.63, 22.46], [1.54, 4.36, 22.87], [-5.74, 9.48, 22.96], [2.23, 3.48, 23.86], [-0.01, 1.79, 23.62], [1.18, 2.62, 24.46], [-5.99, 10.96, 24.93], [-5.27, 7.57, 24.79], [1.14, 6.62, 26.35], [4.18, 6.71, 25.5], [-5.24, 10.23, 26.4], [3.84, 6.45, 26.79], [2.62, 4.2, 27.69], [-1.49, 4.06, 6.83], [-3.52, 5.93, 7.52], [0.14, 6.54, 8.47], [-2.17, 4.95, 7.97], [-1.15, 6.2, 8.71], [0.7, 7.59, 9.17], [-2.9, 4.26, 9.37], [-1.25, 2.6, 9.65], [-2.23, 3.44, 10.35], [-0.03, 8.53, 10.4], [-3.24, 2.64, 11.08], [-1.5, 4.21, 11.38], [-0.73, 0.8, 11.62], [-3.45, 6.01, 11.88], [0.0, 6.8, 12.61], [-2.22, 5.1, 12.61], [-0.99, 6.01, 13.35], [0.73, 7.6, 13.6], [-2.96, 4.2, 13.84], [-1.23, 2.6, 14.1], [-2.22, 3.4, 14.84], [0.0, 8.51, 14.84], [-3.22, 2.6, 15.57], [-1.49, 4.2, 15.83], [-0.73, 0.8, 16.07], [-3.46, 6.01, 16.32], [0.0, 6.8, 17.06], [-2.22, 5.1, 17.06], [-0.99, 6.01, 17.79], [0.73, 7.6, 18.05], [-2.96, 4.2, 18.29], [-1.23, 2.6, 18.55], [-2.22, 3.4, 19.28], [0.0, 8.51, 19.28], [-3.22, 2.6, 20.02], [-1.49, 4.2, 20.27], [-0.73, 0.8, 20.51], [-3.46, 6.01, 20.77], [-0.02, 6.79, 21.5], [-2.24, 5.09, 21.49], [-1.02, 5.99, 22.22], [0.69, 7.61, 22.51], [-3.02, 4.15, 22.64], [-1.22, 2.67, 22.86], [-2.22, 3.42, 23.64], [0.02, 8.49, 23.79], [-3.16, 2.57, 24.43], [-1.56, 4.27, 24.57], [-0.88, 0.94, 24.82], [-3.35, 6.22, 24.97], [-0.12, 6.64, 25.94], [-2.55, 4.9, 25.86], [-1.08, 5.8, 26.55], [-1.46, 3.07, 27.7], [1.31, 2.95, 43.59], [-5.66, 9.19, 43.0], [0.73, 5.24, 42.09], [-6.03, 10.29, 41.02], [0.34, 6.27, 40.21], [2.24, 5.68, 39.35], [1.5, 2.85, 38.32], [2.56, 4.57, 37.44], [0.65, 5.16, 36.58], [-5.93, 10.31, 35.57], [1.06, 4.1, 34.71], [2.12, 5.82, 33.83], [1.36, 3.0, 32.74], [-5.64, 9.22, 31.88], [0.78, 5.19, 31.04], [-6.05, 10.28, 29.77], [0.32, 6.47, 29.18], [2.1, 6.13, 28.07], [-1.66, 1.82, 43.59], [0.27, 1.25, 43.0], [-2.24, 4.11, 42.09], [-0.1, 2.36, 41.02], [-2.63, 5.13, 40.21], [-0.73, 4.55, 39.35], [-1.47, 1.72, 38.32], [-0.4, 3.44, 37.44], [-2.31, 4.03, 36.58], [-0.0, 2.37, 35.57], [-1.91, 2.96, 34.71], [-0.84, 4.68, 33.83], [-1.55, 1.84, 32.83], [0.33, 1.26, 31.91], [-2.15, 4.05, 31.17], [-0.11, 2.29, 30.0], [-2.54, 5.18, 29.23], [-0.7, 4.71, 28.46], [-4.62, 10.89, 43.59], [-2.69, 10.32, 43.0], [3.69, 6.37, 42.09], [-3.06, 11.43, 41.02], [3.3, 7.4, 40.21], [-8.14, 6.82, 39.35], [-4.43, 10.79, 38.32], [-3.37, 12.51, 37.44], [3.62, 6.3, 36.58], [-2.97, 11.45, 35.57], [-4.87, 12.04, 34.71], [-8.26, 6.95, 33.83], [-4.6, 10.91, 32.76], [-2.68, 10.34, 31.93], [3.72, 6.33, 31.07], [-3.04, 11.35, 30.01], [3.24, 7.46, 29.22], [-8.23, 6.82, 28.44], [-3.14, 6.36, 43.59], [-1.21, 5.79, 43.0], [-3.72, 8.64, 42.09], [-1.58, 6.89, 41.02], [-4.11, 9.67, 40.21], [-2.21, 9.09, 39.35], [-2.95, 6.26, 38.32], [-1.88, 7.98, 37.44], [-3.79, 8.57, 36.58], [-1.48, 6.91, 35.57], [-3.39, 7.5, 34.71], [-2.33, 9.22, 33.83], [-3.07, 6.39, 32.82], [-1.13, 5.81, 31.96], [-3.74, 8.61, 31.05], [-1.53, 6.89, 30.14], [-3.99, 9.65, 29.06], [-1.83, 9.16, 28.44], [-6.11, 5.22, 43.59], [-4.17, 4.65, 43.0], [-6.68, 7.51, 42.09], [-4.54, 5.76, 41.02], [-7.07, 8.54, 40.21], [-5.17, 7.95, 39.35], [-5.91, 5.12, 38.32], [-4.85, 6.84, 37.44], [-6.76, 7.43, 36.58], [-4.45, 5.77, 35.57], [-6.36, 6.37, 34.71], [-5.29, 8.08, 33.83], [-6.05, 5.24, 32.81], [-4.12, 4.66, 31.96], [-6.66, 7.48, 31.07], [-4.45, 5.64, 30.09], [-7.05, 8.47, 29.08], [-5.08, 7.92, 28.47], [-0.18, 7.49, 43.59], [1.75, 6.92, 43.0], [-0.75, 9.78, 42.09], [1.39, 8.03, 41.02], [-1.14, 10.81, 40.21], [-3.69, 3.42, 39.35], [0.02, 7.39, 38.32], [1.08, 9.11, 37.44], [-0.83, 9.7, 36.58], [1.48, 8.04, 35.57], [-0.43, 8.63, 34.71], [-3.81, 3.55, 33.83], [-0.1, 7.5, 32.84], [1.82, 6.91, 31.97], [-0.72, 9.72, 31.15], [1.39, 8.0, 30.2], [-1.07, 10.83, 29.29], [-3.35, 3.28, 28.39]], "largest_force_eV_per_A": 0.077}, "notes_on_the_results": {"warnings": ["BAsO₄'s bare levels, and so the dipole, are those of its partly filled plane, and may be far from a real surface's. So may the line-up, where the crystals hardly bond.", "The joined cell has rearranged, moving an atom of O in BAsO₄ by 3.2 Å, and another search could end elsewhere.", "The crystals have begun to react or mix, and the values include that. These atoms have lost at least half of their shortest bonds to their own crystal, and are bonded to the other: 2 As of BAsO₄ (from O to Nb) and 2 O of BAsO₄ (from As to Nb)."]}, "run_times": ["structure search with the learned potential PET-MAD and D3 (270 atoms): 1,287 s on 16 vCPUs (AMD EPYC).", "r²SCAN+rVV10 potentials and edges of a bulk crystal in our DFT code (6 atoms): 5 s on 16 vCPUs (AMD EPYC).", "HSE06 band edges of a bulk crystal in our DFT code (6 atoms): 12 s on 16 vCPUs (Intel Xeon).", "r²SCAN+rVV10 relaxation of a slab in our DFT code, 5 runs (108 to 270 atoms): 124 to 1,543 s each on 16 vCPUs (Intel Xeon).", "r²SCAN+rVV10 single point of a slab in our DFT code, 2 runs (270 atoms): 507 to 607 s each on 60 vCPUs (AMD EPYC, Intel Xeon).", "r²SCAN+rVV10 single point of a slab in our DFT code, 3 runs (108 to 162 atoms): 223 to 401 s each on 16 vCPUs (Intel Xeon)."]}